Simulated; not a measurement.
{"series": "In clusters on bare MgO(100)", "what_changes": "the number of atoms", "about": "These values are gathered from the members' own records, and the series may have further members that aren't given here. A pair of members is compared in the methods that have both. The methods disagree on it if two put it in opposite orders, each by more than any stated margin, and it's otherwise too close to tell if one is within that margin. Signs are counted likewise. A percentage is null where the mean size is within the margin. Agreement between methods doesn't show that they're right.", "quantities": [{"quantity": "binding of the last atom, against a lone adatom, in eV", "methods_and_checks": ["Slab DFT in our DFT code, on the lowest flat and heaped clusters that a search with learned potentials and DFT found. Each semilocal method relaxed those, and any hybrid's or VASP's values are single points. A positive binding is a gain. One that breaks or much stretches a bond of the slab counts as reacted, and is used only where no other was found, or where most clusters react. A cluster is heaped if an atom sits on top of others, or stands over 1.2 Å above one and clearly further from the slab, so an upright one counts. Any other is called flat, and can be tilted, puckered or even three-dimensional. Either may be a saddle. This method missed our own marks against measurements. In r²SCAN+rVV10, dimers' binding on metals had a median error of 47% (0.09 eV; always guessing the measured median gives 34%), too strong in 6 of 14, with the right sign in 10 of 11 changes over 0.1 eV. Lone atoms' binding, nearly all on metals, had a median error of 26% (0.53 eV; always guessing the measured median gives 15%), too strong in 21 of 26, with the right sign in 48 of 62 changes over 0.1 eV. Whether the flat cluster of six is the lower gave the observed wetting in 50 of 59 pairs, and wrongly said 'wets' in 9 and 'does not wet' in 0, while guessing that metals alone are wetted gets 50. No nitride, silica or passivated face was among these. The search can miss a form's lowest cluster, and the slab, its mesh or a sheet's cell can be too small. A search of twice the effort from another seed, on 25 random pairs whose surface mostly stays intact, ended over 0.1 eV lower for 8 of 129 structures and as much higher for 1 (by at most 1.2 eV, or 11% of that one's binding against free atoms). It found 6 forms that the first hadn't, and missed 3. With a denser mesh (and a metal one layer thicker) or a wider sheet, the binding per atom of 12 clusters of four against free atoms moved by at most 0.09 eV (2%). Heaped less flat moved by at most 0.11 eV (10% of its mean size), but for one case whose new search missed the lowest heap, by 2.0 eV."], "members": [{"member": "2 atoms", "r²SCAN+rVV10": 1.26, "PBEsol": 1.33, "rev-vdW-DF2": 1.18, "HSE06+D3(BJ)": 1.22}, {"member": "3 atoms", "r²SCAN+rVV10": 1.06, "PBEsol": 1.23, "rev-vdW-DF2": 1.07}, {"member": "4 atoms", "r²SCAN+rVV10": 2.01, "PBEsol": 2.24, "rev-vdW-DF2": 1.98}, {"member": "5 atoms", "r²SCAN+rVV10": 0.86, "PBEsol": 0.91, "rev-vdW-DF2": 0.8}, {"member": "6 atoms", "r²SCAN+rVV10": 1.52, "PBEsol": 1.71, "rev-vdW-DF2": 1.5}], "agreement": {"margin": 0.05, "all methods": {"on_each_member's_sign": {"agree": 5, "disagree": 0}, "on_each_pair's_order": {"agree": 10, "disagree": 0}}, "PBEsol against r²SCAN+rVV10": {"on_each_member's_sign": {"agree": 5, "disagree": 0}, "on_each_pair's_order": {"agree": 10, "disagree": 0}, "mean_difference": 0.142, "mean_absolute_difference_as_percent_of_the_mean_size": 10.6, "mean_absolute_difference_in_changes_between_members_as_percent_of_their_mean_size": 17.4}, "rev-vdW-DF2 against r²SCAN+rVV10": {"on_each_member's_sign": {"agree": 5, "disagree": 0}, "on_each_pair's_order": {"agree": 10, "disagree": 0}, "mean_difference": -0.036, "mean_absolute_difference_as_percent_of_the_mean_size": 3.0, "mean_absolute_difference_in_changes_between_members_as_percent_of_their_mean_size": 8.0}}}, {"quantity": "heaped less flat, for the whole cluster (positive if flat is lower), in eV", "methods_and_checks": ["Slab DFT in our DFT code, on the lowest flat and heaped clusters that a search with learned potentials and DFT found. Each semilocal method relaxed those, and any hybrid's or VASP's values are single points. A positive binding is a gain. One that breaks or much stretches a bond of the slab counts as reacted, and is used only where no other was found, or where most clusters react. A cluster is heaped if an atom sits on top of others, or stands over 1.2 Å above one and clearly further from the slab, so an upright one counts. Any other is called flat, and can be tilted, puckered or even three-dimensional. Either may be a saddle. This method missed our own marks against measurements. In r²SCAN+rVV10, dimers' binding on metals had a median error of 47% (0.09 eV; always guessing the measured median gives 34%), too strong in 6 of 14, with the right sign in 10 of 11 changes over 0.1 eV. Lone atoms' binding, nearly all on metals, had a median error of 26% (0.53 eV; always guessing the measured median gives 15%), too strong in 21 of 26, with the right sign in 48 of 62 changes over 0.1 eV. Whether the flat cluster of six is the lower gave the observed wetting in 50 of 59 pairs, and wrongly said 'wets' in 9 and 'does not wet' in 0, while guessing that metals alone are wetted gets 50. No nitride, silica or passivated face was among these. The search can miss a form's lowest cluster, and the slab, its mesh or a sheet's cell can be too small. A search of twice the effort from another seed, on 25 random pairs whose surface mostly stays intact, ended over 0.1 eV lower for 8 of 129 structures and as much higher for 1 (by at most 1.2 eV, or 11% of that one's binding against free atoms). It found 6 forms that the first hadn't, and missed 3. With a denser mesh (and a metal one layer thicker) or a wider sheet, the binding per atom of 12 clusters of four against free atoms moved by at most 0.09 eV (2%). Heaped less flat moved by at most 0.11 eV (10% of its mean size), but for one case whose new search missed the lowest heap, by 2.0 eV."], "members": [{"member": "3 atoms", "r²SCAN+rVV10": 0.34, "PBEsol": 0.2, "rev-vdW-DF2": 0.28}, {"member": "4 atoms", "r²SCAN+rVV10": 1.09, "PBEsol": 0.98, "rev-vdW-DF2": 0.92, "HSE06+D3(BJ)": 1.14}, {"member": "5 atoms", "r²SCAN+rVV10": 0.16, "PBEsol": 0.01, "rev-vdW-DF2": 0.1}, {"member": "6 atoms", "r²SCAN+rVV10": 0.5, "PBEsol": 0.37, "rev-vdW-DF2": 0.36, "HSE06+D3(BJ)": 0.6}], "agreement": {"margin": 0.05, "all methods": {"on_each_member's_sign": {"agree": 3, "disagree": 0, "too_close_to_tell": 1}, "on_each_pair's_order": {"agree": 6, "disagree": 0}}, "PBEsol against r²SCAN+rVV10": {"on_each_member's_sign": {"agree": 3, "disagree": 0, "too_close_to_tell": 1}, "on_each_pair's_order": {"agree": 6, "disagree": 0}, "mean_difference": -0.133, "mean_absolute_difference_as_percent_of_the_mean_size": 25.4, "mean_absolute_difference_in_changes_between_members_as_percent_of_their_mean_size": 4.4}, "rev-vdW-DF2 against r²SCAN+rVV10": {"on_each_member's_sign": {"agree": 4, "disagree": 0}, "on_each_pair's_order": {"agree": 6, "disagree": 0}, "mean_difference": -0.108, "mean_absolute_difference_as_percent_of_the_mean_size": 20.6, "mean_absolute_difference_in_changes_between_members_as_percent_of_their_mean_size": 13.9}, "HSE06+D3(BJ) against r²SCAN+rVV10": {"on_each_member's_sign": {"agree": 2, "disagree": 0}, "on_each_pair's_order": {"agree": 1, "disagree": 0}, "mean_difference": 0.075, "mean_absolute_difference_as_percent_of_the_mean_size": 9.4, "mean_absolute_difference_in_changes_between_members_as_percent_of_their_mean_size": 8.5}}}]}